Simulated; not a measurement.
{"subject": "Segregation of Au to the Σ17 (530)[001] symmetric tilt boundary of Mo (bcc)", "series": ["Guests at the Σ17 (530)[001] symmetric tilt boundary of Mo (bcc), in which the guest changes", "Au at the grain boundaries of Mo (bcc), in which the boundary changes", "Au at the Σ17 (530)[001] symmetric tilt boundary of bcc metals, in which the host changes"], "method": "Plane-wave PAW r²SCAN, at a cutoff of 450 eV, with no spin–orbit coupling, zero-point energy or entropy. The periodic cell has 144 sites and one guest for every 0.87 nm² of the boundary, 9.5 Å from its images. Its size is fixed, and its second boundary, whose atoms are held, is 13.2 Å away. The learned potential PET-MAD proposed forms at the boundary from 22 starts. r²SCAN relaxed 6 of those forms, mostly the likeliest to be lowest. The perfect crystal, in a cell of 128 sites, was searched likewise. The starts had the guest both on sites and in holes, and an atom that it replaces goes to the perfect crystal. A guest beside a vacancy wasn't tried, and a large one may lie lower there. Relaxations ran to 0.015 eV/Å, looser than the program's default, on 4 k-points with a Gaussian smearing of 0.25 eV. Each energy is a single point on 25 k-points, at a smearing of 0.15 eV, with a search for lower electronic states, extrapolated to no smearing. In those the program solves a few k-points and interpolates to the rest, which isn't its default, and the search's trials take a coarser mesh. The other cells' meshes are about as dense. The other methods are such single points on r²SCAN's lowest structures, scaled to their own volume of Mo: PBEsol (330 eV, lengths × 0.9932) and RPBE (330 eV, lengths × 1.008). Neighbours are an element's atoms up to 1.25 times as far as its nearest. A segregation energy is a form's energy less that of the guest's lowest form in the perfect crystal, so a negative one means that the boundary binds it. Whether the guest would dissolve or precipitate isn't tested.", "known_errors": "In our tests on 14 cases in metals, twice the area moved the lowest segregation energy by 0.04 eV on average (6% of the mean size, and at most 0.20 eV), and the change in the work of separation by 0.05 eV on average (5% of the mean size, and at most 0.39 eV). Harder searches on other potentials found a form over 0.05 eV lower, in the bulk or at the boundary, in none of 40 random cases, and on the faces in 1 of 40.", "lab_check": "This sort missed its lab check, of segregation energies in metals. Differences between guests' enthalpies in one metal were off by 0.43 eV, or 139% of their measured size. The median of three of our higher-energy boundaries stood for a polycrystal. Ours is the lowest site's energy at 0 K, while a measurement is made hot, and averages over many sites.", "clean_boundary": {"method": "r²SCAN", "crystal": "bcc", "sigma": 17, "disorientation_deg": 28.07, "energy_J_m2": 2.053, "excess_volume_A": 0.22, "work_of_separation_J_m2": 4.55, "roomiest_hole_radius_A": 2.0, "roomiest_hole_radius_in_the_bulk_A": 1.76, "repeat_in_coincidence_cells": 1, "found_by": "A search of 2,924 trials on interatomic potentials, ranked by the learned PET-MAD, varied the grains' slide, the boundary's number of atoms and its repeat, at the crystal's composition. r²SCAN relaxed the lowest candidates, and this is the lowest of those that ended soundly, or the simplest that ties with it."}, "in_the_perfect_crystal": [{"form": "in place of Mo", "r²SCAN": {"site_without_the_guest": {"neighbours": "14 Mo at a mean 2.91 Å", "Voronoi_volume_A3": 15.6}, "guest_to_neighbours_A": {"Mo": [2.8, 2.8, 2.8, 2.8, 2.8, 2.8, 2.8, 2.8, 3.11, 3.11, 3.11, 3.11, 3.11, 3.11]}, "guest_Voronoi_volume_A3": 16.3, "largest_move_of_the_host_A": 0.07, "guest_Bader_charge_e": -1.15}}], "at_the_boundary": [{"form": "in place of Mo, 0.5 Å from the plane", "such_places_per_nm2": 6.91, "r²SCAN": {"site_without_the_guest": {"neighbours": "8 Mo at a mean 2.73 Å", "Voronoi_volume_A3": 15.9}, "guest_to_neighbours_A": {"Mo": [2.57, 2.58, 2.76, 2.76, 2.86, 2.88, 2.96, 2.98, 3.04, 3.06, 3.06]}, "guest_Voronoi_volume_A3": 16.8, "largest_move_of_the_host_A": 0.38, "guest_Bader_charge_e": -1.23, "segregation_energy_eV": -1.16}}, {"form": "in place of Mo, 1.9 Å from the plane", "such_places_per_nm2": 6.91, "r²SCAN": {"site_without_the_guest": {"neighbours": "14 Mo at a mean 2.96 Å", "Voronoi_volume_A3": 16.7}, "guest_to_neighbours_A": {"Mo": [2.74, 2.75, 2.81, 2.81, 2.82, 2.93, 2.97, 3.05, 3.06, 3.11, 3.15, 3.2, 3.4, 3.41]}, "guest_Voronoi_volume_A3": 17.8, "largest_move_of_the_host_A": 0.3, "guest_Bader_charge_e": -1.05, "segregation_energy_eV": -1.04}}, {"form": "in place of Mo, 0.7 Å from the plane (the roomiest site)", "such_places_per_nm2": 6.91, "r²SCAN": {"site_without_the_guest": {"neighbours": "13 Mo at a mean 2.99 Å", "Voronoi_volume_A3": 17.6}, "guest_to_neighbours_A": {"Mo": [2.74, 2.77, 2.8, 2.81, 2.83, 2.91, 2.99, 3.04, 3.05, 3.18, 3.22, 3.29, 3.32]}, "guest_Voronoi_volume_A3": 18.0, "largest_move_of_the_host_A": 0.22, "guest_Bader_charge_e": -1.04, "segregation_energy_eV": -0.97}}, {"form": "in place of Mo, 3.0 Å from the plane", "such_places_per_nm2": 6.91, "r²SCAN": {"site_without_the_guest": {"neighbours": "14 Mo at a mean 2.93 Å", "Voronoi_volume_A3": 16.2}, "guest_to_neighbours_A": {"Mo": [2.75, 2.78, 2.83, 2.85, 2.87, 2.89, 2.89, 2.96, 3.0, 3.12, 3.14, 3.14, 3.35, 3.36]}, "guest_Voronoi_volume_A3": 17.5, "largest_move_of_the_host_A": 0.48, "guest_Bader_charge_e": -1.07, "segregation_energy_eV": -0.89}}, {"form": "in place of Mo, 1.6 Å from the plane (the tightest site)", "such_places_per_nm2": 6.91, "r²SCAN": {"site_without_the_guest": {"neighbours": "8 Mo at a mean 2.71 Å", "Voronoi_volume_A3": 15.4}, "guest_off_that_site_A": 0.42, "guest_to_neighbours_A": {"Mo": [2.58, 2.58, 2.76, 2.77, 2.86, 2.9, 2.9, 2.9, 2.94, 3.17, 3.19]}, "guest_Voronoi_volume_A3": 16.9, "largest_move_of_the_host_A": 0.8, "guest_Bader_charge_e": -1.22, "segregation_energy_eV": -0.74}}, {"form": "in place of Mo, 2.6 Å from the plane", "such_places_per_nm2": 6.91, "r²SCAN": {"site_without_the_guest": {"neighbours": "12 Mo at a mean 2.85 Å", "Voronoi_volume_A3": 15.5}, "guest_to_neighbours_A": {"Mo": [2.59, 2.64, 2.67, 2.7, 2.79, 2.83, 2.91, 2.96, 3.01, 3.01, 3.09, 3.22]}, "guest_Voronoi_volume_A3": 16.1, "largest_move_of_the_host_A": 0.39, "guest_Bader_charge_e": -1.22, "segregation_energy_eV": -0.27}}], "lowest_form": {"segregation_energy_eV": {"r²SCAN": -1.16, "PBEsol": -1.04, "RPBE": -1.04}, "agreement": "The methods agree on the sign. In r²SCAN, PBEsol and RPBE the boundary binds the guest. They span 0.12 eV, or 10% of the largest."}, "cohesion": {"method": "The cell is parted at the weakest cut that was found for the clean boundary (others may be as weak) by 13 Å of vacuum, with a dipole correction, and relaxed. The change in the work of separation is the guest's energy on the faces less that in its lowest form at the boundary (Rice and Wang's measure), so a positive one strengthens it and a negative one embrittles it. This is ideal brittle parting, with no plasticity, and it matters only as far as the guest gathers there. r²SCAN relaxed 3 of the potential's forms on the faces.", "lab_check": "This sort passed its lab check, of the sign of a guest's effect on cohesion in metals. Most of those measurements are loose, and the size of the change is unchecked.", "with_the_guest_in_its_lowest_form_on_or_just_under_either_face": {"form": "in place of Mo, 0.3 Å beyond the outermost plane of a face", "r²SCAN": {"site_without_the_guest": {"neighbours": "7 Mo at a mean 2.79 Å"}, "guest_off_that_site_A": 0.35, "guest_to_neighbours_A": {"Mo": [2.78, 2.78, 2.86, 2.86, 3.11, 3.12, 3.12, 3.23]}, "largest_move_of_the_host_A": 0.08, "guest_Bader_charge_e": -0.84, "change_in_work_function_eV": 0.11, "segregation_energy_eV": -2.52}, "change_in_work_of_separation_eV_per_guest": {"r²SCAN": -1.36, "PBEsol": -1.37, "RPBE": -1.5}, "at_this_coverage": {"r²SCAN": {"J_m2": -0.25, "percent_of_the_clean_work": -5.5}}, "agreement": "The methods agree on the sign. In r²SCAN, PBEsol and RPBE it lowers the work of separation of the boundary. They span 0.14 eV, or 9% of the largest."}, "with_the_guest_left_where_that_cut_finds_it": "the same form"}, "structure": {"about": "The lowest form at the boundary, relaxed in r²SCAN, in Å, from the guest outwards. The boundary is normal to z.", "cell": [[9.452, 0.0, 0.0], [4.726, 9.186, 0.0], [0.0, 0.0, 26.369]], "atoms": "Au 0.00 0.00 0.00; Mo 1.31 0.58 -2.14; Mo -1.37 0.40 2.14; Mo -1.72 -2.16 -0.17; Mo 1.64 -2.22 0.17; Mo 1.84 0.40 2.15; Mo -1.90 0.55 -2.10; Mo 0.57 2.59 1.31; Mo -0.33 -1.61 -2.49; Mo -0.53 2.68 -1.34; Mo 0.28 -1.76 2.49; Mo 3.06 0.09 0.00; Mo -3.22 0.14 0.00; Mo -2.60 2.60 1.33; Mo 2.63 2.70 -1.39; Mo 2.81 -1.61 -2.51; Mo -2.86 -1.75 2.49; Mo 0.33 0.94 4.17; Mo -0.38 1.11 -4.16; Mo -0.59 -4.33 -1.07; Mo -3.49 -1.63 -2.51; Mo 0.59 -4.44 1.07; Mo 3.44 -1.77 2.51; Mo 3.72 2.58 1.28; Mo -1.17 3.09 3.62; Mo 4.43 0.55 -2.05; Mo 1.19 -1.06 -4.72; Mo -4.50 0.38 2.11; Mo 1.14 -3.73 -3.11; Mo 1.15 3.26 -3.64; Mo -1.23 -1.24 4.71; Mo -2.81 0.95 4.18; Mo -1.16 -3.91 3.12; Mo 1.98 3.08 3.60; Mo 2.78 1.12 -4.19; Mo -1.96 -1.06 -4.71; Mo -4.78 -2.08 -0.06; Mo -2.57 -4.43 1.08; Mo 1.92 -1.24 4.71; Mo -1.99 3.24 -3.63; Mo -2.01 -3.74 -3.11; Mo 1.99 -3.90 3.12; Mo 3.50 0.94 4.19; Mo -3.54 1.11 -4.17; Mo -3.73 -4.35 -1.08; Mo -0.40 -3.20 -5.25; Mo 0.37 -3.39 5.24; Mo 4.31 3.25 -3.63; Mo 5.77 2.71 -1.37; Mo -4.38 -1.25 4.71; Mo -4.31 -3.91 3.12; Mo -1.21 1.47 6.33; Mo 1.18 1.67 -6.34; Mo 2.75 -3.20 -5.25; Mo 1.94 1.47 6.33; Mo 0.37 3.62 5.78; Mo -2.78 -3.39 5.24; Mo -1.97 1.66 -6.33; Mo -0.40 -0.50 -6.86; Mo 0.36 -0.70 6.86; Mo -0.40 3.82 -5.78; Mo 5.13 3.07 3.61; Mo -5.11 -1.06 -4.70; Mo -5.16 -3.74 -3.11; Mo -3.55 -3.20 -5.26; Mo -5.72 -4.43 1.08; Mo -2.78 3.63 5.78; Mo 2.75 -0.50 -6.86; Mo -2.78 -0.70 6.86; Mo 2.75 3.83 -5.78; Mo 3.52 3.63 5.78; Mo 3.52 -0.70 6.86; Mo -3.55 -0.50 -6.86; Mo 4.33 1.66 -6.34; Mo 1.17 -2.65 -7.42; Mo -1.20 -2.86 7.41; Mo -1.98 -2.65 -7.41; Mo 1.95 -2.86 7.41; Mo -6.86 -4.35 -1.09; Mo 5.09 1.47 6.34; Mo -5.93 -3.39 5.25; Mo 0.37 2.00 8.49; Mo -0.38 2.24 -8.47; Mo -1.20 4.15 7.94; Mo -4.35 -2.86 7.41; Mo 1.20 0.04 -9.01; Mo 5.90 3.82 -5.78; Mo -1.21 -0.17 9.02; Mo 1.17 4.38 -7.95; Mo -2.79 2.00 8.49; Mo 1.95 4.15 7.94; Mo 2.77 2.24 -8.47; Mo -1.95 0.04 -9.01; Mo 1.94 -0.17 9.03; Mo -1.98 4.38 -7.95; Mo -5.13 -2.65 -7.41; Mo 3.52 2.00 8.49; Mo -3.53 2.24 -8.47; Mo 0.40 -2.32 9.55; Mo -0.47 -2.08 -9.61; Mo 4.35 0.04 -9.01; Mo -4.36 -0.17 9.03; Mo 4.32 4.38 -7.95; Mo 2.69 -2.08 -9.61; Mo -2.75 -2.32 9.55; Mo 5.10 4.16 7.94; Mo -3.61 -2.08 -9.61; Mo 1.10 -4.27 -10.07; Mo -1.26 2.54 10.68; Mo -0.26 0.64 -11.04; Mo -1.17 -4.52 10.08; Mo -2.05 -4.27 -10.07; Mo 1.27 2.77 -10.70; Mo 1.89 2.54 10.68; Mo 0.31 0.34 11.14; Mo -1.88 2.77 -10.70; Mo 1.98 -4.52 10.07; Mo 2.89 0.64 -11.04; Mo -5.90 -2.32 9.55; Mo -2.84 0.34 11.14; Mo -3.41 0.64 -11.04; Mo 3.46 0.34 11.14; Mo -4.32 -4.52 10.08; Mo 4.42 2.77 -10.70; Mo -1.09 -1.82 11.77; Mo 5.04 2.54 10.68; Mo 2.06 -1.82 11.77; Mo -5.20 -4.27 -10.07; Mo 0.86 -1.60 -12.00; Mo -2.29 -1.60 -12.00; Mo -4.24 -1.82 11.77; Mo -0.67 -3.80 -12.12; Mo 0.53 -3.96 12.12; Mo 2.48 -3.80 -12.12; Mo -2.62 -3.96 12.12; Mo -3.82 -3.80 -12.12; Mo -5.44 -1.60 -12.00; Mo -1.46 0.79 -13.17; Mo 1.69 0.79 -13.17; Mo 0.07 2.99 13.07; Mo -3.08 2.99 13.07; Mo 3.22 2.99 13.07; Mo -5.78 -3.96 12.12; Mo 4.84 0.79 -13.17"}, "run_times": ["relaxations with the learned potential PET-MAD, which propose the guest's sites, 3 runs (128 to 144 atoms): 91 to 118 s each on 16 vCPUs (AMD EPYC, Intel Xeon).", "r²SCAN relaxation, 14 runs (128 to 144 atoms): 177 to 976 s each on 8 vCPUs (AMD EPYC, Intel Xeon).", "r²SCAN single point, with a search for lower electronic states, in the DFT code, 9 runs (128 to 144 atoms): 340 to 1,437 s each on 16 vCPUs (AMD EPYC, Intel Xeon).", "PBEsol stresses of the perfect crystal, for its lattice, in the DFT code (1 atoms): 5 s on 16 vCPUs (AMD EPYC).", "PBEsol single point, with a search for lower electronic states, in the DFT code, 2 runs (128 to 144 atoms): 36 to 39 s each on one H100.", "PBEsol single point, with a search for lower electronic states, in the DFT code, 2 runs (128 to 144 atoms): 21 to 37 s each on one H200.", "RPBE stresses of the perfect crystal, for its lattice, in the DFT code (1 atoms): 4 s on 16 vCPUs (AMD EPYC).", "RPBE single point, with a search for lower electronic states, in the DFT code, 3 runs (128 to 144 atoms): 17 to 42 s each on one H100.", "PBEsol single point, with a search for lower electronic states, in the DFT code, 2 runs (144 atoms): 450 to 607 s each on 16 vCPUs (Intel Xeon).", "RPBE single point, with a search for lower electronic states, in the DFT code, 2 runs (144 atoms): 415 to 1,003 s each on 16 vCPUs (AMD EPYC, Intel Xeon).", "r²SCAN relaxation, in which at least one calculation stopped for want of memory: 581 s on 8 vCPUs (AMD EPYC).", "r²SCAN relaxation (144 atoms): 20 s on one H200.", "r²SCAN relaxation, 4 runs (144 to 145 atoms): 325 to 910 s each on 16 vCPUs (AMD EPYC, Intel Xeon).", "r²SCAN single point, with a search for lower electronic states, in the DFT code (144 atoms): 78 s on one H200.", "r²SCAN single point, with a search for lower electronic states, in the DFT code (144 atoms): 92 s on one H100.", "RPBE single point, with a search for lower electronic states, in the DFT code (144 atoms): 31 s on one H200."]}